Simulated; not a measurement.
{"material": "P4mm PbTiO₃(100) on F-43m BN(100)", "family": "junctions of semiconductors and insulators", "design": {"substrate": "BN F-43m", "film": "PbTiO3", "fit": 1}, "method": "One abrupt interface between two stoichiometric slabs in vacuum, at 0 K, with the film strained to the substrate. Indices are on the axes of each space group's standard setting. Each crystal was relaxed beforehand in r²SCAN+rVV10 in VASP. The learned potential PET-MAD ranked its faces and endings, and with D3 chose the arrangement, and but for magnetic metals and some other magnets set the film's thinning and inner displacements and each slab's far face, which DFT holds as they are. r²SCAN+rVV10 in our DFT code (PAW, 480 eV, dipole correction) relaxed up to 6 Å on each side of the interface, and the same atoms of each slab alone, for up to three pairs of endings. The values are those of the pair with the highest work of separation less the cost of its two cuts, which is the potential's less what the bare slabs gain in DFT. Band edges are those of the unstrained bulk crystals in HSE06, plus any spin–orbit shift from r²SCAN in VASP, lined up by the atoms' potentials in each slab's middle, and followed to the interface along any field there.", "check_against_measurements": {"summary": "The valence offsets were compared with published measurements on 103 pairs, whatever face was measured, and the conduction offsets on 40, many of them derived from measured gaps. They were 0.91 and 0.93 eV off (root mean square). Half of the valence offsets were within 0.38 eV, but 19 missed by over 1 eV, and the worst by 3.9 eV. Sorted afterwards, those with a face that is said to be made neutral by a partly filled plane, or with a warning of a field, did no better than predicting no change, and those with a gap of over 6 eV were about 1.2 eV off. The work and the dipole are unchecked. About a fifth of the library was added after this comparison: most of its magnets, ordered alloys and semimetals, every crystal of over 24 atoms, and those with Pr, Nd or a noble gas.", "properties": {"valence offset": {"bar": "missed, with a mean error in a change of 0.92 eV, against a bar of 0.35 and 1.76 for predicting no change", "least_change_taken_as_resolved": "0.95 eV"}, "conduction offset": {"bar": "missed, with a mean error in a change of 0.70 eV, against a bar of 0.35 and 1.42 for predicting no change", "least_change_taken_as_resolved": "0.95 eV"}}}, "known_limit": "Our DFT code often warns that a k-mesh, which is shifted off Γ, lacks the crystal's symmetry. For 107 bulk crystals with that warning, the HSE06 gaps were within 0.1 eV of VASP's. Its effect on the slabs is untested.", "warnings": ["Nothing tests how far the two crystals would react in time, or whether this interface could be grown. Other faces, endings or oxygen contents can give very different values."], "caution": "Some of these results are doubtful; see the notes after them.", "substrate": {"formula": "BN", "space_group": "F-43m", "lattice_lengths_A": [3.611, 3.611, 3.611], "face": "(100)", "cells_in_the_ending": 2, "outer_planes_before_relaxing": "B, N₂ at 0.9 Å, B₂ at 1.8 Å, N₂ at 2.7 Å", "on_the_relaxed_bare_face": "each element's outermost atom lies at a depth of 0.0 Å for B and 0.4 Å for N", "hse06_gap_eV": 5.79, "r2scan_rvv10_gap_without_spin_orbit_coupling_eV": 4.96, "spin_orbit_coupling_included": false, "bare_ionisation_energy_eV": 6.33, "bare_electron_affinity_eV": 0.54}, "film": {"formula": "PbTiO3", "space_group": "P4mm", "lattice_lengths_A": [3.895, 3.895, 4.133], "face": "(100)", "cells_in_the_ending": 1, "outer_planes_before_relaxing": "TiO₂, PbO at 1.9 Å", "on_the_relaxed_bare_face": "each element's outermost atom lies at a depth of 0.0 Å for O, 0.2 Å for Ti and 1.6 Å for Pb", "note": "The lattice lengths are the unstrained crystal's, and the bare levels the strained film's.", "hse06_gap_eV": 2.86, "r2scan_rvv10_gap_without_spin_orbit_coupling_eV": 2.0, "spin_orbit_coupling_included": true, "bare_ionisation_energy_eV": 6.2, "bare_electron_affinity_eV": 3.34}, "fit": "4 cells of PbTiO₃(100) on 10 of BN(100), with [001] along [02-1], in 65.2 Å² and 260 atoms; the film is strained by +3.6% and −2.3% in the plane and −0.6% along its normal", "values": {"valence_offset_eV": -0.55, "conduction_offset_eV": -3.48, "work_of_separation_J_per_m2": 2.89, "shortest_distance_across_A": 1.37, "interface_dipole_eV": -0.68, "alignment": "staggered (type II), with the lower conduction edge in PbTiO₃ and the higher valence edge in BN"}, "standard_errors": {}, "definitions": {"valence_offset_eV": "The film's valence edge less the substrate's.", "conduction_offset_eV": "The film's conduction edge less the substrate's.", "work_of_separation_J_per_m2": "The energy to part the interface into two relaxed slabs, with the film still strained.", "shortest_distance_across_A": "The shortest distance between an atom of the substrate and one of the film.", "interface_dipole_eV": "How far joining raises the film's levels against the substrate's, from where a common vacuum level puts them."}, "search": ["the learned potential PET-MAD, with D3's dispersion, relaxed 96 placings of 4 pairs of endings, and has a work of separation of 3.10 J/m² for this one", "BN(100) is made neutral by a partly filled outer plane, and ends, before relaxing and in 2 cells of its face, in B, N₂ at 0.9 Å, B₂ at 1.8 Å, N₂ at 2.7 Å", "PbTiO₃ ends, before relaxing and in one cell of its face, in TiO₂, PbO at 1.9 Å"], "other_endings": ["in the same DFT with PbTiO₃ ending in PbO, TiO₂ at 1.9 Å, which ranks 1.38 J/m² behind: valence offset −0.12 eV, conduction offset −3.05 eV, dipole −1.24 eV and work of separation 1.51 J/m², with a bare ionisation energy of 5.22 eV for PbTiO₃ and O–B nearest across (its joined cell's furthest atom, of O, moved 1.68 Å; less sure, for a rearranged joined cell, the start of a reaction or of mixing and a slab that may have changed form)"], "bonding": "shortest distance across 1.37 Å (O–B, the film's atom first); contacts within 1.17 times their covalent radii and 0.7 Å of both atoms' shortest: O–B 7.7 per nm² at 1.37–1.41 Å, Ti–N 10.7 per nm² at 2.03–2.45 Å", "structure": {"cell_A": [[-2.553, 7.659, 0.0], [-7.659, -2.553, 0.0], [0.0, 0.0, 46.08]], "symbols": "B N N B B N N B B N N B B N N B B N N B B N N B B N N B B N N B B N N B B N N B B N N B B N N B B N N B B N N B B N N B B N N B B N N B B N N B B N N B B N N B B N N B B N N B B N N B B N N B B N N B B N N B B N N B B N N B B N N B B N N B B N N B B N N B B N N B B N N B B N N B B N N B B N N B B N N B B N N B B N N B Pb O Ti O O Pb O Ti O O Pb O Ti O O Pb O Ti O O Pb O Ti O O Pb O Ti O O Pb O Ti O O Pb O Ti O O Pb O Ti O O Pb O Ti O O Pb O Ti O O Pb O Ti O O Pb O Ti O O Pb O Ti O O Pb O Ti O O Pb O Ti O O Pb O Ti O O Pb O Ti O O Pb O Ti O O Pb O Ti O O", "substrate_atoms": 160, "positions_from_the_learned_potential_A": [[-5.11, 0.0, 6.84], [-5.11, 3.84, 7.22], [-5.11, 1.27, 7.22], [-6.38, 3.83, 8.13], [-6.38, 1.28, 8.13], [-6.37, 2.55, 9.03], [-3.84, 2.55, 9.03], [-5.11, 0.0, 9.94], [-5.11, 2.55, 9.94], [-5.11, 3.83, 10.83], [-5.11, 1.28, 10.83], [-6.38, 3.83, 11.73], [-6.38, 1.28, 11.73], [-6.38, 2.55, 12.63], [-3.83, 2.55, 12.63], [-5.11, 0.0, 13.54], [-5.11, 2.55, 13.54], [-5.11, 3.83, 14.44], [-5.11, 1.28, 14.44], [-3.83, 1.28, 15.34], [-6.38, 1.28, 15.34], [-6.38, 2.55, 16.25], [-3.83, 2.55, 16.25], [-5.12, 0.0, 17.15], [-5.1, 2.56, 17.17], [-5.07, 3.85, 18.06], [-5.12, 1.26, 18.08], [-3.86, 1.24, 19.0], [-6.41, 1.28, 18.99], [-6.33, 2.59, 19.84], [-3.84, 2.53, 19.91], [-5.11, 2.84, 20.56], [-7.66, 2.55, 6.84], [-5.11, -1.27, 7.22], [-7.66, 3.82, 7.22], [-6.38, -1.28, 8.13], [-8.93, 3.83, 8.13], [-8.92, 5.11, 9.03], [-6.4, 5.11, 9.03], [-7.66, 2.55, 9.94], [-7.66, 5.11, 9.94], [-5.11, -1.28, 10.83], [-7.66, 3.83, 10.83], [-6.38, -1.28, 11.73], [-8.94, 3.83, 11.73], [-8.94, 5.11, 12.63], [-6.38, 5.11, 12.63], [-7.66, 2.55, 13.54], [-7.66, 5.11, 13.54], [-5.11, -1.28, 14.44], [-7.66, 3.83, 14.44], [-6.38, 3.83, 15.34], [-8.94, 3.83, 15.34], [-8.94, 5.11, 16.25], [-6.38, 5.11, 16.25], [-7.65, 2.56, 17.14], [-7.66, 5.12, 17.13], [-5.13, -1.26, 18.02], [-7.63, 3.83, 17.99], [-6.37, 3.88, 18.92], [-8.88, 3.87, 18.9], [-8.89, 5.08, 19.76], [-6.44, 5.1, 19.79], [-7.68, 5.33, 20.47], [-0.0, 0.0, 6.84], [-7.66, 1.29, 7.22], [-7.66, -1.28, 7.22], [-1.28, 3.83, 8.13], [-1.28, 1.28, 8.13], [-1.26, 2.55, 9.03], [-6.4, -0.0, 9.03], [-10.21, 5.11, 9.94], [-7.66, 0.0, 9.94], [-7.66, 1.28, 10.83], [-7.66, -1.28, 10.83], [-1.28, 3.83, 11.73], [-1.28, 1.28, 11.73], [-1.28, 2.55, 12.63], [-6.38, 0.0, 12.63], [-7.66, -2.55, 13.54], [-7.66, 0.0, 13.54], [-7.66, 1.28, 14.44], [-7.66, -1.28, 14.44], [-6.38, -1.28, 15.34], [-1.28, 1.28, 15.34], [-1.28, 2.55, 16.25], [-6.38, 0.0, 16.25], [-2.55, 7.65, 17.13], [-7.66, -0.0, 17.14], [-7.65, 1.27, 18.04], [-7.69, -1.29, 18.02], [-6.42, -1.31, 18.94], [-1.32, 1.22, 18.91], [-1.32, 2.54, 19.79], [-6.51, -0.02, 19.93], [-7.81, -0.26, 20.58], [-2.56, 2.55, 6.84], [-2.55, 6.39, 7.22], [-2.55, 3.82, 7.22], [-3.83, 6.38, 8.13], [-3.83, 3.83, 8.13], [-3.82, 5.11, 9.03], [-8.95, 2.55, 9.03], [-2.55, 2.55, 9.94], [-2.55, 5.11, 9.94], [-2.55, 6.38, 10.83], [-2.55, 3.83, 10.83], [-3.83, 6.38, 11.73], [-3.83, 3.83, 11.73], [-3.83, 5.11, 12.63], [-8.94, 2.55, 12.63], [-2.55, 2.55, 13.54], [-2.55, 5.11, 13.54], [-2.55, 6.38, 14.44], [-2.55, 3.83, 14.44], [-1.28, 3.83, 15.34], [-3.83, 3.83, 15.34], [-3.83, 5.11, 16.25], [-8.94, 2.55, 16.25], [-2.56, 2.55, 17.15], [-2.55, 5.11, 17.14], [-2.54, 6.38, 18.02], [-2.53, 3.83, 18.05], [-8.91, 1.28, 18.94], [-3.76, 3.84, 18.99], [-3.66, 5.1, 19.91], [-8.81, 2.56, 19.83], [-2.35, 5.36, 20.51], [-5.11, 5.11, 6.84], [-2.55, 1.29, 7.22], [-5.11, 6.38, 7.22], [-3.83, 1.28, 8.13], [-3.83, -1.28, 8.13], [-3.82, -0.0, 9.03], [-1.29, -0.0, 9.03], [-5.11, 5.11, 9.94], [-2.55, 0.0, 9.94], [-2.55, 1.28, 10.83], [-5.11, 6.38, 10.83], [-3.83, 1.28, 11.73], [-3.83, -1.28, 11.73], [-3.83, 0.0, 12.63], [-1.28, 0.0, 12.63], [-5.11, 5.11, 13.54], [-2.55, 0.0, 13.54], [-2.55, 1.28, 14.44], [-5.11, 6.38, 14.44], [-3.83, 6.38, 15.34], [-3.83, -1.28, 15.34], [-3.83, 0.0, 16.25], [-1.28, 0.0, 16.25], [-5.09, 5.1, 17.14], [-2.56, -0.01, 17.15], [-2.59, 1.28, 18.03], [-5.11, 6.35, 18.03], [-3.81, 6.39, 18.96], [-6.4, 6.37, 18.94], [-3.85, -0.03, 19.9], [-1.38, -0.0, 19.78], [-2.56, -0.34, 20.51], [-9.52, 4.88, 39.18], [-6.25, 0.01, 39.24], [-5.95, -0.11, 37.41], [-8.16, 5.71, 37.38], [-8.12, -0.58, 37.39], [-9.63, 4.94, 35.38], [-6.25, 0.02, 35.41], [-5.95, -0.11, 33.5], [-8.12, 5.73, 33.5], [-8.11, -0.63, 33.5], [-9.67, 4.94, 31.56], [-6.23, 0.02, 31.56], [-5.95, -0.11, 29.62], [-8.12, 5.73, 29.62], [-8.11, -0.63, 29.62], [-9.67, 4.94, 27.69], [-6.23, 0.02, 27.69], [-6.0, -0.18, 25.76], [-8.11, 5.69, 25.73], [-8.01, -0.64, 25.78], [-9.55, 5.15, 23.49], [-6.0, -0.16, 23.75], [-5.51, 0.08, 21.72], [-7.75, 5.86, 21.76], [-8.1, -0.83, 21.79], [-8.24, 1.05, 39.18], [-7.53, 3.84, 39.24], [-7.23, 3.72, 37.41], [-6.89, 1.88, 37.38], [-9.4, 3.25, 37.39], [-8.36, 1.11, 35.38], [-7.53, 3.84, 35.41], [-7.23, 3.72, 33.5], [-6.85, 1.9, 33.5], [-9.39, 3.2, 33.5], [-8.39, 1.11, 31.56], [-7.51, 3.85, 31.56], [-7.23, 3.72, 29.62], [-6.85, 1.9, 29.62], [-9.39, 3.2, 29.62], [-8.39, 1.11, 27.69], [-7.51, 3.85, 27.69], [-7.29, 3.75, 25.72], [-6.85, 1.91, 25.7], [-9.4, 3.19, 25.7], [-8.45, 1.11, 24.0], [-7.63, 3.64, 23.51], [-7.48, 3.03, 21.59], [-7.0, 1.44, 22.03], [-2.23, 5.89, 21.77], [-5.69, 6.16, 39.18], [-2.42, 1.29, 39.24], [-2.12, 1.17, 37.41], [-4.33, 6.99, 37.38], [-4.29, 0.69, 37.39], [-5.8, 6.22, 35.38], [-2.42, 1.29, 35.41], [-2.12, 1.17, 33.5], [-4.29, 7.01, 33.5], [-4.28, 0.65, 33.5], [-5.84, 6.21, 31.56], [-2.4, 1.3, 31.56], [-2.12, 1.17, 29.62], [-4.29, 7.01, 29.62], [-4.28, 0.65, 29.62], [-5.84, 6.21, 27.69], [-2.4, 1.3, 27.69], [-2.05, 1.18, 25.76], [-4.29, 7.0, 25.84], [-4.29, 0.62, 25.81], [-3.42, -1.02, 24.02], [-2.34, 1.26, 23.94], [-2.46, 2.01, 21.48], [-4.99, 6.66, 21.72], [-4.14, 1.14, 22.12], [-4.41, 2.33, 39.18], [-3.7, 5.12, 39.24], [-3.4, 5.0, 37.41], [-3.06, 3.16, 37.38], [-5.57, 4.52, 37.39], [-4.53, 2.39, 35.38], [-3.7, 5.12, 35.41], [-3.4, 5.0, 33.5], [-3.02, 3.18, 33.5], [-5.56, 4.48, 33.5], [-4.56, 2.38, 31.56], [-3.68, 5.12, 31.56], [-3.4, 5.0, 29.62], [-3.02, 3.18, 29.62], [-5.56, 4.48, 29.62], [-4.56, 2.38, 27.69], [-3.68, 5.12, 27.69], [-3.41, 5.08, 25.79], [-2.99, 3.24, 25.75], [-5.63, 4.44, 25.74], [-4.65, 2.43, 24.12], [-3.94, 5.2, 23.85], [-4.06, 5.06, 22.04], [-2.77, 3.51, 22.25], [-5.36, 3.59, 21.7]], "relaxed_positions_A": [[-5.11, 0.0, 6.84], [-5.11, 3.84, 7.22], [-5.11, 1.27, 7.22], [-6.38, 3.83, 8.13], [-6.38, 1.28, 8.13], [-6.37, 2.55, 9.03], [-3.84, 2.55, 9.03], [-5.11, 0.0, 9.94], [-5.11, 2.55, 9.94], [-5.11, 3.83, 10.83], [-5.11, 1.28, 10.83], [-6.38, 3.83, 11.73], [-6.38, 1.28, 11.73], [-6.38, 2.55, 12.63], [-3.83, 2.55, 12.63], [-5.11, 0.0, 13.54], [-5.11, 2.55, 13.54], [-5.11, 3.83, 14.44], [-5.11, 1.28, 14.44], [-3.83, 1.28, 15.34], [-6.38, 1.28, 15.34], [-6.38, 2.55, 16.25], [-3.83, 2.55, 16.25], [-5.11, 0.01, 17.15], [-5.1, 2.56, 17.17], [-5.07, 3.85, 18.07], [-5.13, 1.27, 18.09], [-3.87, 1.26, 19.0], [-6.41, 1.28, 19.0], [-6.33, 2.58, 19.85], [-3.85, 2.55, 19.91], [-5.11, 2.84, 20.57], [-7.66, 2.55, 6.84], [-5.11, -1.27, 7.22], [-7.66, 3.82, 7.22], [-6.38, -1.28, 8.13], [-8.93, 3.83, 8.13], [-8.92, 5.11, 9.03], [-6.4, 5.11, 9.03], [-7.66, 2.55, 9.94], [-7.66, 5.11, 9.94], [-5.11, -1.28, 10.83], [-7.66, 3.83, 10.83], [-6.38, -1.28, 11.73], [-8.94, 3.83, 11.73], [-8.94, 5.11, 12.63], [-6.38, 5.11, 12.63], [-7.66, 2.55, 13.54], [-7.66, 5.11, 13.54], [-5.11, -1.28, 14.44], [-7.66, 3.83, 14.44], [-6.38, 3.83, 15.34], [-8.94, 3.83, 15.34], [-8.94, 5.11, 16.25], [-6.38, 5.11, 16.25], [-7.65, 2.55, 17.14], [-7.66, 5.12, 17.13], [-5.13, -1.25, 18.04], [-7.64, 3.82, 18.0], [-6.38, 3.89, 18.93], [-8.88, 3.88, 18.9], [-8.9, 5.09, 19.79], [-6.44, 5.11, 19.82], [-7.68, 5.36, 20.46], [-0.0, 0.0, 6.84], [-7.66, 1.29, 7.22], [-7.66, -1.28, 7.22], [-1.28, 3.83, 8.13], [-1.28, 1.28, 8.13], [-1.26, 2.55, 9.03], [-6.4, -0.0, 9.03], [-10.21, 5.11, 9.94], [-7.66, 0.0, 9.94], [-7.66, 1.28, 10.83], [-7.66, -1.28, 10.83], [-1.28, 3.83, 11.73], [-1.28, 1.28, 11.73], [-1.28, 2.55, 12.63], [-6.38, 0.0, 12.63], [-7.66, -2.55, 13.54], [-7.66, 0.0, 13.54], [-7.66, 1.28, 14.44], [-7.66, -1.28, 14.44], [-6.38, -1.28, 15.34], [-1.28, 1.28, 15.34], [-1.28, 2.55, 16.25], [-6.38, 0.0, 16.25], [-2.56, 7.66, 17.14], [-7.66, -0.0, 17.15], [-7.65, 1.27, 18.05], [-7.68, -1.29, 18.04], [-6.42, -1.31, 18.95], [-1.34, 1.23, 18.93], [-1.32, 2.55, 19.81], [-6.51, -0.02, 19.94], [-7.81, -0.25, 20.59], [-2.56, 2.55, 6.84], [-2.55, 6.39, 7.22], [-2.55, 3.82, 7.22], [-3.83, 6.38, 8.13], [-3.83, 3.83, 8.13], [-3.82, 5.11, 9.03], [-8.95, 2.55, 9.03], [-2.55, 2.55, 9.94], [-2.55, 5.11, 9.94], [-2.55, 6.38, 10.83], [-2.55, 3.83, 10.83], [-3.83, 6.38, 11.73], [-3.83, 3.83, 11.73], [-3.83, 5.11, 12.63], [-8.94, 2.55, 12.63], [-2.55, 2.55, 13.54], [-2.55, 5.11, 13.54], [-2.55, 6.38, 14.44], [-2.55, 3.83, 14.44], [-1.28, 3.83, 15.34], [-3.83, 3.83, 15.34], [-3.83, 5.11, 16.25], [-8.94, 2.55, 16.25], [-2.56, 2.55, 17.15], [-2.55, 5.11, 17.15], [-2.54, 6.39, 18.04], [-2.53, 3.83, 18.06], [-8.91, 1.28, 18.95], [-3.76, 3.86, 19.0], [-3.65, 5.11, 19.93], [-8.81, 2.57, 19.83], [-2.34, 5.39, 20.52], [-5.11, 5.11, 6.84], [-2.55, 1.29, 7.22], [-5.11, 6.38, 7.22], [-3.83, 1.28, 8.13], [-3.83, -1.28, 8.13], [-3.82, -0.0, 9.03], [-1.29, -0.0, 9.03], [-5.11, 5.11, 9.94], [-2.55, 0.0, 9.94], [-2.55, 1.28, 10.83], [-5.11, 6.38, 10.83], [-3.83, 1.28, 11.73], [-3.83, -1.28, 11.73], [-3.83, 0.0, 12.63], [-1.28, 0.0, 12.63], [-5.11, 5.11, 13.54], [-2.55, 0.0, 13.54], [-2.55, 1.28, 14.44], [-5.11, 6.38, 14.44], [-3.83, 6.38, 15.34], [-3.83, -1.28, 15.34], [-3.83, 0.0, 16.25], [-1.28, 0.0, 16.25], [-5.1, 5.11, 17.15], [-2.56, -0.0, 17.15], [-2.6, 1.28, 18.05], [-5.11, 6.36, 18.05], [-3.8, 6.4, 18.97], [-6.4, 6.37, 18.94], [-3.85, -0.02, 19.93], [-1.39, 0.0, 19.81], [-2.56, -0.36, 20.52], [-9.57, 4.89, 39.19], [-6.3, 0.03, 39.26], [-6.0, -0.1, 37.43], [-8.21, 5.73, 37.4], [-8.17, -0.57, 37.4], [-9.68, 4.96, 35.4], [-6.3, 0.03, 35.43], [-6.0, -0.1, 33.51], [-8.17, 5.74, 33.51], [-8.16, -0.62, 33.51], [-9.72, 4.95, 31.58], [-6.28, 0.03, 31.57], [-6.0, -0.1, 29.64], [-8.17, 5.74, 29.64], [-8.16, -0.62, 29.64], [-9.72, 4.95, 27.71], [-6.28, 0.03, 27.7], [-6.04, -0.15, 25.76], [-8.16, 5.71, 25.75], [-8.07, -0.62, 25.78], [-9.63, 5.19, 23.49], [-6.05, -0.12, 23.77], [-5.53, 0.07, 21.71], [-7.77, 5.87, 21.77], [-8.12, -0.79, 21.81], [-8.29, 1.07, 39.19], [-7.58, 3.86, 39.26], [-7.28, 3.73, 37.43], [-6.94, 1.9, 37.4], [-9.45, 3.26, 37.4], [-8.41, 1.13, 35.4], [-7.58, 3.86, 35.43], [-7.28, 3.73, 33.51], [-6.9, 1.91, 33.51], [-9.44, 3.21, 33.51], [-8.44, 1.12, 31.58], [-7.56, 3.86, 31.57], [-7.28, 3.73, 29.64], [-6.9, 1.91, 29.64], [-9.44, 3.21, 29.64], [-8.44, 1.12, 27.71], [-7.56, 3.86, 27.7], [-7.34, 3.76, 25.64], [-6.89, 1.91, 25.71], [-9.45, 3.2, 25.72], [-8.52, 1.12, 24.01], [-7.62, 3.71, 23.65], [-7.5, 3.06, 21.53], [-7.05, 1.5, 22.04], [-2.21, 5.9, 21.79], [-5.74, 6.17, 39.19], [-2.47, 1.3, 39.26], [-2.17, 1.18, 37.43], [-4.38, 7.0, 37.4], [-4.34, 0.71, 37.4], [-5.85, 6.23, 35.4], [-2.47, 1.3, 35.43], [-2.17, 1.18, 33.51], [-4.34, 7.02, 33.51], [-4.33, 0.66, 33.51], [-5.89, 6.23, 31.58], [-2.45, 1.31, 31.57], [-2.17, 1.18, 29.64], [-4.34, 7.02, 29.64], [-4.33, 0.66, 29.64], [-5.89, 6.23, 27.71], [-2.45, 1.31, 27.7], [-2.11, 1.18, 25.75], [-4.34, 7.01, 25.84], [-4.33, 0.63, 25.81], [-3.48, -1.07, 24.05], [-2.37, 1.28, 23.94], [-2.48, 2.01, 21.47], [-4.98, 6.67, 21.76], [-4.19, 1.19, 22.11], [-4.46, 2.34, 39.19], [-3.75, 5.13, 39.26], [-3.45, 5.01, 37.43], [-3.11, 3.17, 37.4], [-5.62, 4.54, 37.4], [-4.58, 2.4, 35.4], [-3.75, 5.13, 35.43], [-3.45, 5.01, 33.51], [-3.07, 3.19, 33.51], [-5.61, 4.49, 33.51], [-4.62, 2.4, 31.58], [-3.73, 5.14, 31.57], [-3.45, 5.01, 29.64], [-3.07, 3.19, 29.64], [-5.61, 4.49, 29.64], [-4.62, 2.4, 27.71], [-3.73, 5.14, 27.7], [-3.46, 5.08, 25.8], [-3.04, 3.25, 25.76], [-5.67, 4.47, 25.76], [-4.71, 2.43, 24.11], [-3.96, 5.2, 23.85], [-4.07, 5.06, 22.04], [-2.76, 3.51, 22.22], [-5.35, 3.6, 21.72]], "largest_force_eV_per_A": 0.216}, "notes_on_the_results": {"warnings": ["BN's bare levels, and so the dipole, are those of its partly filled plane, and may be far from a real surface's. So may the line-up, where the crystals hardly bond.", "In the joined cell, through much of the slab of PbTiO₃, some distances between neighbours have changed by about 0.3 Å beyond any strain, so it may no longer have the structure that is named."]}, "run_times": ["structure search with the learned potential PET-MAD and D3 (260 atoms): 1,370 s on 16 vCPUs (AMD EPYC).", "r²SCAN+rVV10 potentials and edges of a bulk crystal in our DFT code, 2 runs (2 to 5 atoms): 4 to 5 s each on 16 vCPUs (AMD EPYC).", "HSE06 band edges of a bulk crystal in our DFT code, 2 runs (2 to 5 atoms): 6 to 10 s each on 16 vCPUs (AMD EPYC).", "r²SCAN+rVV10 relaxation of a slab in our DFT code, 7 runs (100 to 260 atoms): 81 to 1,875 s each on 16 vCPUs (AMD EPYC, Intel Xeon).", "r²SCAN+rVV10 single point of a slab in our DFT code, 5 runs (100 to 260 atoms): 77 to 723 s each on 16 vCPUs (AMD EPYC, Intel Xeon)."]}